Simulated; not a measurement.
{"series": "Wet etching by OH⁻, with no further water molecules: Si(OH)₃ bound to another Si through O", "what_changes": "the group that leaves", "about": "These values are gathered from the members' own records, and the series may have further members that aren't given here. A pair of members is compared in the methods that have both. The methods disagree on it if two put it in opposite orders, each by more than any stated margin, and it's otherwise too close to tell if one is within that margin. Signs are counted likewise. A percentage is null where the mean size is within the margin. Agreement between methods doesn't show that they're right.", "quantities": [{"quantity": "the free-energy barrier at 25 °C, in kJ/mol, as the largest rise from the separate reactants, their complex or an intermediate", "methods_and_checks": ["Each cluster is a free molecule, whose name gives the bond that breaks after a dash, or as atoms 1 and 2 of its SMILES, and one step's rate isn't a film's etch rate. The functionals' values are def2-TZVPD single points by PySCF 2.15.1, in SMD water unless another continuum is named, on B3LYP-D4's structures, which a learned potential proposed, and with B3LYP-D4's vibrations. Any CCSD(T) is Psi4 1.11's DLPNO, with MP2's correction to the basis limit and ωB97M-V's solvation. The separate reactants are the cluster alone, and the etchant with its waters, each at 1 mol/L but for water, which is pure. Every method's barrier is along the path whose top is the lowest found by ωB97M-V, though it may start from a minimum beside that path, and every method's highest free energy is on that same path, which needn't be the lowest by the other methods. These calculations missed their check against measurements. ωB97M-V's barriers are 13 kJ/mol (17%) off on average for molecules in water, and order 49 of 53 clearly different pairs rightly, but its differences are about as far off as the measured ones are large. Against films' etch rates it's 27 kJ/mol (30%) off for Si, Ge and their compounds, and 44 (54%) too low for metals' oxides. It orders only 24 of 35 clear pairs of films rightly, and wrongly makes nitride faster than silica in dilute HF, and Ge slower than Si in H₂O₂.", "The continuum alone hydrates a small ion too weakly, so with few waters the separate reactants lie too high, by tens of kJ/mol where there are none, and the levels above them are too low. The barrier can still be much higher, with so little water to carry a proton or hydrate the group that leaves.", "Water's own path also runs in such a bath, so a barrier above water's doesn't mean that this etchant slows the step."], "members": [{"member": "Si(OH)₃–OSiH₃", "note": "Associative.", "ωB97M-V": 52.8, "PBE0-D3(BJ)": 58.7, "r²SCAN-D4": 55.7, "LC-ωPBE-D3(BJ)": 57.8, "CCSD(T)": 56.8, "ωB97M-V in C-PCM": 48.6}, {"member": "Si(OH)₃–OSi(OH)₃", "note": "Associative.", "ωB97M-V": 38.5, "PBE0-D3(BJ)": 41.9, "r²SCAN-D4": 40.4, "LC-ωPBE-D3(BJ)": 37.1, "CCSD(T)": 41.3, "ωB97M-V in C-PCM": 40.7}], "agreement": {"margin": 4.0, "all methods": {"on_each_member's_sign": {"agree": 2, "disagree": 0}, "on_each_pair's_order": {"agree": 1, "disagree": 0}}, "PBE0-D3(BJ) against ωB97M-V": {"on_each_member's_sign": {"agree": 2, "disagree": 0}, "on_each_pair's_order": {"agree": 1, "disagree": 0}, "mean_difference": 4.65, "mean_absolute_difference_as_percent_of_the_mean_size": 10.2, "mean_absolute_difference_in_changes_between_members_as_percent_of_their_mean_size": 17.5}, "r²SCAN-D4 against ωB97M-V": {"on_each_member's_sign": {"agree": 2, "disagree": 0}, "on_each_pair's_order": {"agree": 1, "disagree": 0}, "mean_difference": 2.4, "mean_absolute_difference_as_percent_of_the_mean_size": 5.3, "mean_absolute_difference_in_changes_between_members_as_percent_of_their_mean_size": 7.0}, "LC-ωPBE-D3(BJ) against ωB97M-V": {"on_each_member's_sign": {"agree": 2, "disagree": 0}, "on_each_pair's_order": {"agree": 1, "disagree": 0}, "mean_difference": 1.8, "mean_absolute_difference_as_percent_of_the_mean_size": 7.0, "mean_absolute_difference_in_changes_between_members_as_percent_of_their_mean_size": 44.8}, "CCSD(T) against ωB97M-V": {"on_each_member's_sign": {"agree": 2, "disagree": 0}, "on_each_pair's_order": {"agree": 1, "disagree": 0}, "mean_difference": 3.4, "mean_absolute_difference_as_percent_of_the_mean_size": 7.4, "mean_absolute_difference_in_changes_between_members_as_percent_of_their_mean_size": 8.4}, "ωB97M-V in C-PCM against ωB97M-V": {"on_each_member's_sign": {"agree": 2, "disagree": 0}, "on_each_pair's_order": {"agree": 1, "disagree": 0}, "mean_difference": -1.0, "mean_absolute_difference_as_percent_of_the_mean_size": 7.0, "mean_absolute_difference_in_changes_between_members_as_percent_of_their_mean_size": 44.8}}}, {"quantity": "the path's highest free energy above the separate reactants at 25 °C, in kJ/mol", "methods_and_checks": ["Each cluster is a free molecule, whose name gives the bond that breaks after a dash, or as atoms 1 and 2 of its SMILES, and one step's rate isn't a film's etch rate. The functionals' values are def2-TZVPD single points by PySCF 2.15.1, in SMD water unless another continuum is named, on B3LYP-D4's structures, which a learned potential proposed, and with B3LYP-D4's vibrations. Any CCSD(T) is Psi4 1.11's DLPNO, with MP2's correction to the basis limit and ωB97M-V's solvation. The separate reactants are the cluster alone, and the etchant with its waters, each at 1 mol/L but for water, which is pure. Every method's barrier is along the path whose top is the lowest found by ωB97M-V, though it may start from a minimum beside that path, and every method's highest free energy is on that same path, which needn't be the lowest by the other methods. These calculations missed their check against measurements. ωB97M-V's barriers are 13 kJ/mol (17%) off on average for molecules in water, and order 49 of 53 clearly different pairs rightly, but its differences are about as far off as the measured ones are large. Against films' etch rates it's 27 kJ/mol (30%) off for Si, Ge and their compounds, and 44 (54%) too low for metals' oxides. It orders only 24 of 35 clear pairs of films rightly, and wrongly makes nitride faster than silica in dilute HF, and Ge slower than Si in H₂O₂.", "The continuum alone hydrates a small ion too weakly, so with few waters the separate reactants lie too high, by tens of kJ/mol where there are none, and the levels above them are too low. The barrier can still be much higher, with so little water to carry a proton or hydrate the group that leaves.", "Water's own path also runs in such a bath, so a barrier above water's doesn't mean that this etchant slows the step."], "members": [{"member": "Si(OH)₃–OSiH₃", "ωB97M-V": 0.4, "PBE0-D3(BJ)": 2.6, "r²SCAN-D4": -4.0, "LC-ωPBE-D3(BJ)": 7.1, "CCSD(T)": 4.1, "ωB97M-V in C-PCM": -22.9}, {"member": "Si(OH)₃–OSi(OH)₃", "ωB97M-V": -27.2, "PBE0-D3(BJ)": -30.0, "r²SCAN-D4": -35.5, "LC-ωPBE-D3(BJ)": -25.7, "CCSD(T)": -23.5, "ωB97M-V in C-PCM": -50.6}], "agreement": {"margin": 4.0, "all methods": {"on_each_member's_sign": {"agree": 1, "disagree": 1}, "on_each_pair's_order": {"agree": 1, "disagree": 0}}, "PBE0-D3(BJ) against ωB97M-V": {"on_each_member's_sign": {"agree": 1, "disagree": 0, "too_close_to_tell": 1}, "on_each_pair's_order": {"agree": 1, "disagree": 0}, "mean_difference": -0.3, "mean_absolute_difference_as_percent_of_the_mean_size": 18.1, "mean_absolute_difference_in_changes_between_members_as_percent_of_their_mean_size": 18.1}, "r²SCAN-D4 against ωB97M-V": {"on_each_member's_sign": {"agree": 1, "disagree": 0, "too_close_to_tell": 1}, "on_each_pair's_order": {"agree": 1, "disagree": 0}, "mean_difference": -6.35, "mean_absolute_difference_as_percent_of_the_mean_size": 46.0, "mean_absolute_difference_in_changes_between_members_as_percent_of_their_mean_size": 14.1}, "LC-ωPBE-D3(BJ) against ωB97M-V": {"on_each_member's_sign": {"agree": 1, "disagree": 0, "too_close_to_tell": 1}, "on_each_pair's_order": {"agree": 1, "disagree": 0}, "mean_difference": 4.1, "mean_absolute_difference_as_percent_of_the_mean_size": 29.7, "mean_absolute_difference_in_changes_between_members_as_percent_of_their_mean_size": 18.8}, "CCSD(T) against ωB97M-V": {"on_each_member's_sign": {"agree": 1, "disagree": 0, "too_close_to_tell": 1}, "on_each_pair's_order": {"agree": 1, "disagree": 0}, "mean_difference": 3.7, "mean_absolute_difference_as_percent_of_the_mean_size": 26.8, "mean_absolute_difference_in_changes_between_members_as_percent_of_their_mean_size": 0.0}, "ωB97M-V in C-PCM against ωB97M-V": {"on_each_member's_sign": {"agree": 1, "disagree": 0, "too_close_to_tell": 1}, "on_each_pair's_order": {"agree": 1, "disagree": 0}, "mean_difference": -23.4, "mean_absolute_difference_as_percent_of_the_mean_size": 169.2, "mean_absolute_difference_in_changes_between_members_as_percent_of_their_mean_size": 0.4}}}]}